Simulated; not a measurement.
{"material": "I4/mcm Ta₂Ni(101) on P-3m1 Mg₃Nb₆O₁₁(10-10)", "family": "metals on semiconductors and insulators", "design": {"substrate": "Mg3Nb6O11", "film": "Ta2Ni", "fit": 1}, "method": "One abrupt interface between two stoichiometric slabs in vacuum, at 0 K, with the film strained to the substrate. Indices are on the axes of each space group's standard setting. Each crystal was relaxed beforehand in r²SCAN+rVV10 in VASP. The learned potential PET-MAD ranked its faces and endings, and with D3 chose the arrangement, and but for magnetic metals and some other magnets set the film's thinning and inner displacements and each slab's far face, which DFT holds as they are. r²SCAN+rVV10 in our DFT code (PAW, 480 eV, dipole correction) relaxed up to 6 Å on each side of the interface, and the same atoms of each slab alone, for up to three pairs of endings. The values are those of the pair with the highest work of separation less the cost of its two cuts, which is the potential's less what the bare slabs gain in DFT. Band edges are those of the unstrained bulk crystals in HSE06, plus any spin–orbit shift from r²SCAN in VASP, lined up by the atoms' potentials in each slab's middle, and followed to the interface along any field there.", "check_against_measurements": {"summary": "The barriers were compared with published measurements on 249 pairs, whatever face was measured and with a pair's two barriers related by its measured gap, and were 0.45 eV off for electrons and 0.53 for holes (root mean square), with the largest misses on wide gaps. Their differences between two substrates under one metal beat predicting none, though for electrons only narrowly without the gaps of over 5 eV, but those between two metals on one substrate didn't: they were 0.44 eV off against 0.38, though 70% of those measured at 0.2 eV or more had the right sign. The works were compared with those of 62 pairs, mostly from liquid drops on ceramics or glass and then raised by 28% (the median by which the solid metals' calculated surface energies exceed their liquids' measured surface tensions), and were 0.76 J/m² too high on average, most of all on nitrides, SiC and diamond, and their differences were worse than predicting none (1.04 against 0.54 J/m²). The dipole is unchecked. Where two metals' barriers were calculated to differ by 0.65 eV or more, the measured difference was typically a third of that, so a ranking of metals is the calculation's, and may not hold in real contacts. The 25 electron barriers that were calculated at 0.6 eV or less, with 1.5 eV or more for holes, were 0.5 eV too low on average. About a fifth of the library was added after this comparison: most of its magnets, ordered alloys and semimetals, every crystal of over 24 atoms, and those with Pr, Nd or a noble gas. Eleven electron barriers with those metals, seven of them Cr's, were then 0.77 eV off, or 0.43 without Cr on BN, which was 2.2 eV too low. Three more were stopped unfinished.", "properties": {"electron barrier": {"bar": "missed, with an error in a change of substrate of 0.63 eV, against a bar of 0.40 and 1.31 for predicting no change", "least_change_taken_as_resolved": "0.65 eV"}, "hole barrier": {"bar": "missed, with an error in a change of substrate of 0.80 eV, against a bar of 0.40 and 1.71 for predicting no change", "least_change_taken_as_resolved": "0.8 eV"}}, "failed": {"a barrier's change between two metals on one substrate": "an error of 0.44 eV, against a bar of 0.40 and 0.38 for predicting no change", "work of separation": "an error in a change of 1.04 J/m², against a bar of 0.45 and 0.54 for predicting no change"}}, "known_limit": "Against measurements of liquid metals on crystals with a gap, this method's works of separation did worse than predicting no change. They are those of ideal, clean faces, and can be many times the measured ones, above all on diamond, SiC and nitrides.", "warnings": ["Nothing tests how far the two crystals would react in time, or whether this interface could be grown. Other faces, endings or oxygen contents can give very different values."], "caution": "Some of these results are doubtful; see the notes after them.", "substrate": {"formula": "Mg3Nb6O11", "space_group": "P-3m1", "lattice_lengths_A": [6.031, 6.031, 7.445], "face": "(10-10)", "cells_in_the_ending": 1, "outer_planes_before_relaxing": "O, MgNbO₂ at 0.9 Å, Nb₂O₂ at 1.8 Å, MgO at 2.6 Å (the cut goes through a plane of O₂, and leaves it partly filled, with O)", "on_the_relaxed_bare_face": "each element's outermost atom lies at a depth of 0.0 Å for O, 0.9 Å for Nb and 1.1 Å for Mg", "hse06_gap_eV": 1.18, "r2scan_rvv10_gap_without_spin_orbit_coupling_eV": 0.48, "spin_orbit_coupling_included": true, "bare_ionisation_energy_eV": 4.44, "bare_electron_affinity_eV": 3.26}, "film": {"formula": "Ta2Ni", "space_group": "I4/mcm", "lattice_lengths_A": [6.167, 6.167, 4.831], "face": "(101)", "cells_in_the_ending": 1, "outer_planes_before_relaxing": "Ta, Ni at 0.3 Å, Ta at 0.7 Å, Ta at 1.9 Å", "on_the_relaxed_bare_face": "each element's outermost atom lies at a depth of 0.0 Å for Ta and 0.2 Å for Ni", "note": "The lattice lengths are the unstrained crystal's, and the bare levels the strained film's.", "bare_work_function_eV": 4.48}, "fit": "2 cells of Ta₂Ni(101) on 1 of Mg₃Nb₆O₁₁(10-10), with [010] along [1-210], in 44.9 Å² and 142 atoms; the film is strained by −2.2% and −5.0% in the plane and +2.9% along its normal", "values": {"electron_barrier_eV": 0.57, "hole_barrier_eV": 0.61, "work_of_separation_J_per_m2": 3.19, "shortest_distance_across_A": 1.9, "interface_dipole_eV": 0.66}, "standard_errors": {}, "definitions": {"electron_barrier_eV": "The substrate's conduction edge less the Fermi level.", "hole_barrier_eV": "The Fermi level less the substrate's valence edge.", "work_of_separation_J_per_m2": "The energy to part the interface into two relaxed slabs, with the film still strained.", "shortest_distance_across_A": "The shortest distance between an atom of the substrate and one of the film.", "interface_dipole_eV": "How far joining raises the film's levels against the substrate's, from where a common vacuum level puts them."}, "search": ["the learned potential PET-MAD, with D3's dispersion, relaxed 96 placings of 3 pairs of endings, and has a work of separation of 3.40 J/m² for this one", "Mg₃Nb₆O₁₁ ends, before relaxing and in one cell of its face, in O, MgNbO₂ at 0.9 Å, Nb₂O₂ at 1.8 Å, MgO at 2.6 Å (the cut goes through a plane of O₂, and leaves it partly filled, with O)", "Ta₂Ni ends, before relaxing and in one cell of its face, in Ta, Ni at 0.3 Å, Ta at 0.7 Å, Ta at 1.9 Å"], "other_endings": ["in the same DFT with Ta₂Ni ending in Ta, Ta at 1.2 Å, Ni at 1.6 Å, Ta at 1.9 Å, which ranks 0.59 J/m² behind: electron barrier 0.59 eV, hole barrier 0.60 eV, dipole −0.45 eV and work of separation 3.02 J/m², with a bare work function of 3.40 eV for Ta₂Ni and Ta–O nearest across (its joined cell's furthest atom, of O, moved 0.48 Å)", "in the same DFT with Ta₂Ni ending in Ni, Ta at 0.3 Å, Ta at 1.6 Å, Ni at 1.9 Å, which ranks 0.85 J/m² behind: electron barrier 0.60 eV, hole barrier 0.58 eV, dipole +0.15 eV and work of separation 2.75 J/m², with a bare work function of 4.01 eV for Ta₂Ni and Ta–O nearest across (its joined cell's furthest atom, of O, moved 0.41 Å)"], "bonding": "shortest distance across 1.90 Å (Ta–O, the film's atom first); contacts within 1.17 times their covalent radii and 0.7 Å of both atoms' shortest: Ta–O 6.7 per nm² at 1.90–2.05 Å, Ni–Mg 2.2 per nm² at 2.61 Å, Ta–Nb 2.2 per nm² at 2.83 Å, Ni–Nb 4.5 per nm² at 2.86–2.89 Å", "structure": {"cell_A": [[6.031, 0.0, 0.0], [0.0, 7.445, 0.0], [0.0, 0.0, 53.76]], "symbols": "O Mg O O Nb O O Nb Nb Mg O Nb Nb O O Nb O Mg O O O Mg O O Nb O O Nb Nb Mg O Nb Nb O O Nb O Mg O O O Mg O O Nb O O Nb Nb Mg O Nb Nb O O Nb O Mg O O O Mg O O Nb O O Nb Nb Mg O Nb Nb O O Nb O Mg O O O Mg O O Nb O O Nb Nb Mg O Nb Nb O O Nb O Mg O O Ta Ni Ta Ta Ni Ta Ta Ni Ta Ta Ni Ta Ta Ni Ta Ta Ni Ta Ta Ni Ta Ta Ni Ta Ta Ni Ta Ta Ni Ta Ta Ni Ta Ta Ni Ta Ta Ni Ta Ta Ni Ta", "substrate_atoms": 100, "positions_from_the_learned_potential_A": [[4.82, 3.7, 7.24], [3.03, 0.42, 8.37], [3.0, 5.99, 8.16], [0.07, 6.16, 8.32], [5.97, 2.56, 8.23], [4.64, 1.26, 9.02], [1.44, 1.28, 8.96], [4.67, 4.86, 8.89], [1.47, 4.98, 9.08], [0.01, 0.01, 9.88], [3.04, 3.73, 9.81], [1.42, 2.62, 10.62], [4.66, 2.61, 10.63], [1.44, 6.15, 10.71], [4.62, 6.17, 10.64], [6.01, 4.86, 11.46], [0.02, 1.3, 11.47], [3.07, 6.89, 11.63], [3.03, 1.41, 11.55], [1.5, 3.71, 12.45], [4.51, 3.72, 12.44], [0.0, 0.57, 13.33], [0.0, 6.05, 13.33], [3.02, 6.16, 13.44], [3.02, 2.58, 13.46], [1.6, 1.28, 14.26], [4.43, 1.28, 14.26], [1.62, 4.86, 14.26], [4.41, 4.86, 14.26], [3.02, 0.0, 15.07], [6.03, 3.72, 15.07], [4.41, 2.58, 15.88], [1.62, 2.58, 15.88], [4.43, 6.16, 15.89], [1.6, 6.16, 15.89], [3.02, 4.86, 16.69], [3.02, 1.28, 16.7], [6.03, 6.88, 16.81], [6.03, 1.39, 16.81], [4.52, 3.72, 17.68], [1.51, 3.72, 17.68], [3.02, 0.57, 18.55], [3.02, 6.05, 18.55], [6.03, 6.16, 18.66], [0.0, 2.58, 18.68], [4.62, 1.28, 19.48], [1.41, 1.28, 19.48], [4.63, 4.86, 19.49], [1.4, 4.86, 19.49], [6.03, 0.0, 20.29], [3.02, 3.72, 20.29], [1.4, 2.58, 21.1], [4.63, 2.58, 21.1], [1.41, 6.16, 21.11], [4.62, 6.16, 21.11], [6.03, 4.86, 21.91], [6.03, 1.28, 21.93], [3.02, 6.88, 22.04], [3.02, 1.39, 22.04], [1.51, 3.72, 22.91], [4.52, 3.72, 22.91], [0.0, 0.57, 23.78], [0.0, 6.05, 23.78], [3.02, 6.16, 23.89], [3.02, 2.58, 23.9], [1.6, 1.28, 24.7], [4.43, 1.28, 24.7], [1.62, 4.86, 24.71], [4.41, 4.86, 24.71], [3.02, 0.0, 25.52], [6.03, 3.72, 25.52], [4.41, 2.58, 26.32], [1.62, 2.58, 26.32], [4.43, 6.16, 26.33], [1.6, 6.16, 26.33], [3.02, 4.86, 27.13], [3.02, 1.28, 27.15], [6.03, 6.88, 27.26], [6.03, 1.39, 27.26], [4.55, 3.71, 28.11], [1.51, 3.72, 28.14], [3.01, 0.59, 29.01], [3.01, 6.05, 28.99], [0.04, 6.13, 29.07], [0.03, 2.58, 29.16], [4.61, 1.31, 29.93], [1.43, 1.32, 29.97], [4.64, 4.87, 29.89], [1.41, 4.86, 30.0], [0.01, 0.01, 30.65], [2.99, 3.68, 30.66], [1.4, 2.64, 31.71], [4.64, 2.64, 31.58], [1.39, 6.23, 31.53], [4.61, 6.21, 31.4], [5.99, 4.97, 32.46], [6.01, 1.17, 32.31], [3.05, 6.95, 32.36], [3.03, 1.48, 32.61], [4.14, 4.08, 32.89], [3.08, 0.56, 46.52], [1.0, 2.0, 46.36], [0.04, 7.16, 45.9], [1.96, 5.74, 44.7], [1.02, 3.45, 44.35], [1.95, 1.18, 44.06], [0.04, 7.18, 42.76], [0.97, 4.88, 42.43], [0.03, 2.59, 42.08], [1.94, 1.15, 40.83], [1.0, 6.31, 40.49], [4.97, 0.3, 40.15], [0.02, 2.57, 38.85], [0.98, 0.3, 38.52], [0.04, 5.45, 38.24], [4.97, 0.29, 36.96], [1.02, 1.74, 36.48], [2.01, 6.94, 36.27], [0.07, 5.45, 35.3], [0.91, 3.26, 34.46], [6.03, 0.86, 34.28], [0.06, 4.29, 46.52], [4.02, 5.72, 46.36], [3.05, 3.44, 45.9], [4.97, 2.02, 44.7], [4.03, 7.17, 44.35], [4.97, 4.9, 44.06], [3.06, 3.45, 42.76], [3.99, 1.16, 42.43], [3.04, 6.32, 42.08], [4.96, 4.88, 40.83], [4.02, 2.58, 40.49], [1.95, 4.02, 40.15], [3.05, 6.3, 38.9], [3.98, 4.0, 38.55], [3.05, 1.72, 38.2], [1.93, 3.98, 36.96], [3.99, 5.41, 36.65], [4.89, 3.07, 36.23], [2.97, 1.68, 34.66], [4.07, 6.82, 34.71], [3.05, 4.56, 34.37]], "relaxed_positions_A": [[4.82, 3.7, 7.24], [3.03, 0.42, 8.37], [3.0, 5.99, 8.16], [0.07, 6.16, 8.32], [5.97, 2.56, 8.23], [4.64, 1.26, 9.02], [1.44, 1.28, 8.96], [4.67, 4.86, 8.89], [1.47, 4.98, 9.08], [0.01, 0.01, 9.88], [3.04, 3.73, 9.81], [1.42, 2.62, 10.62], [4.66, 2.61, 10.63], [1.44, 6.15, 10.71], [4.62, 6.17, 10.64], [6.01, 4.86, 11.46], [0.02, 1.3, 11.47], [3.07, 6.89, 11.63], [3.03, 1.41, 11.55], [1.5, 3.71, 12.45], [4.51, 3.72, 12.44], [0.0, 0.57, 13.33], [0.0, 6.05, 13.33], [3.02, 6.16, 13.44], [3.02, 2.58, 13.46], [1.6, 1.28, 14.26], [4.43, 1.28, 14.26], [1.62, 4.86, 14.26], [4.41, 4.86, 14.26], [3.02, 0.0, 15.07], [6.03, 3.72, 15.07], [4.41, 2.58, 15.88], [1.62, 2.58, 15.88], [4.43, 6.16, 15.89], [1.6, 6.16, 15.89], [3.02, 4.86, 16.69], [3.02, 1.28, 16.7], [6.03, 6.88, 16.81], [6.03, 1.39, 16.81], [4.52, 3.72, 17.68], [1.51, 3.72, 17.68], [3.02, 0.57, 18.55], [3.02, 6.05, 18.55], [6.03, 6.16, 18.66], [0.0, 2.58, 18.68], [4.62, 1.28, 19.48], [1.41, 1.28, 19.48], [4.63, 4.86, 19.49], [1.4, 4.86, 19.49], [6.03, 0.0, 20.29], [3.02, 3.72, 20.29], [1.4, 2.58, 21.1], [4.63, 2.58, 21.1], [1.41, 6.16, 21.11], [4.62, 6.16, 21.11], [6.03, 4.86, 21.91], [6.03, 1.28, 21.93], [3.02, 6.88, 22.04], [3.02, 1.39, 22.04], [1.51, 3.72, 22.91], [4.52, 3.72, 22.91], [0.0, 0.57, 23.78], [0.0, 6.05, 23.78], [3.02, 6.16, 23.89], [3.02, 2.58, 23.9], [1.6, 1.28, 24.7], [4.43, 1.28, 24.7], [1.62, 4.86, 24.71], [4.41, 4.86, 24.71], [3.02, 0.0, 25.52], [6.03, 3.72, 25.52], [4.41, 2.58, 26.32], [1.62, 2.58, 26.32], [4.43, 6.16, 26.33], [1.6, 6.16, 26.33], [3.02, 4.86, 27.13], [3.02, 1.28, 27.15], [6.03, 6.88, 27.26], [6.03, 1.39, 27.26], [4.55, 3.72, 28.11], [1.51, 3.73, 28.14], [2.99, 0.59, 29.01], [2.99, 6.04, 29.0], [0.01, 6.13, 29.08], [0.03, 2.58, 29.15], [4.61, 1.31, 29.9], [1.41, 1.31, 29.98], [4.61, 4.87, 29.89], [1.39, 4.86, 29.99], [-0.02, 0.0, 30.65], [2.98, 3.66, 30.62], [1.38, 2.64, 31.71], [4.61, 2.61, 31.54], [1.34, 6.21, 31.53], [4.55, 6.21, 31.38], [5.9, 4.98, 32.46], [5.99, 1.18, 32.31], [2.99, 6.89, 32.4], [3.03, 1.43, 32.57], [4.05, 4.0, 32.87], [3.16, 0.65, 46.61], [1.08, 2.09, 46.45], [0.12, 7.25, 45.99], [2.04, 5.83, 44.79], [1.1, 3.53, 44.44], [2.03, 1.27, 44.14], [0.12, 7.26, 42.85], [1.05, 4.97, 42.52], [0.11, 2.68, 42.17], [2.03, 1.24, 40.92], [1.08, 6.39, 40.58], [5.05, 0.38, 40.24], [0.12, 2.63, 38.89], [1.05, 0.35, 38.59], [0.13, 5.5, 38.3], [5.05, 0.33, 36.98], [1.13, 1.76, 36.52], [2.07, 6.94, 36.33], [0.18, 5.44, 35.24], [1.02, 3.26, 34.47], [6.1, 0.92, 34.28], [0.14, 4.37, 46.61], [4.1, 5.81, 46.45], [3.13, 3.53, 45.99], [5.06, 2.1, 44.79], [4.11, 7.26, 44.44], [5.05, 4.99, 44.14], [3.14, 3.54, 42.85], [4.07, 1.25, 42.52], [3.12, 6.4, 42.17], [5.04, 4.96, 40.92], [4.1, 2.67, 40.58], [2.03, 4.11, 40.24], [3.15, 6.36, 38.95], [4.06, 4.05, 38.62], [3.15, 1.76, 38.29], [2.01, 4.0, 37.01], [4.11, 5.44, 36.71], [4.97, 3.1, 36.29], [3.09, 1.66, 34.6], [4.14, 6.84, 34.74], [3.22, 4.59, 34.48]], "largest_force_eV_per_A": 0.076}, "notes_on_the_results": {"warnings": ["Mg₃Nb₆O₁₁'s bare levels, and so the dipole, are those of its partly filled plane, and may be far from a real surface's. So may the line-up, where the crystals hardly bond."]}, "run_times": ["structure search with the learned potential PET-MAD and D3 (142 atoms): 277 s on 16 vCPUs (Intel Xeon).", "r²SCAN+rVV10 potentials and edges of a bulk crystal in our DFT code (20 atoms): 6 s on 16 vCPUs (AMD EPYC).", "HSE06 band edges of a bulk crystal in our DFT code (20 atoms): 12 s on 16 vCPUs (AMD EPYC).", "r²SCAN+rVV10 relaxation of a slab in our DFT code, 7 runs (42 to 142 atoms): 56 to 974 s each on 16 vCPUs (AMD EPYC, Intel Xeon).", "r²SCAN+rVV10 single point of a slab in our DFT code, 7 runs (42 to 142 atoms): 67 to 807 s each on 16 vCPUs (Intel Xeon)."]}